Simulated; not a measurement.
{"reaction": "Ru(CO)4 + CH3OH → RuH(CH3O)(CO)4", "what": "Oxidative addition in the gas: the metal inserts into the O–H bond of CH3OH.", "about": "One reaction of two uncharged molecules in the gas. The first is a precursor for atomic layer or chemical vapour deposition, a fragment of one or the product of its earlier exchanges, and the other a co-reactant, etchant, by-product or radical that it may meet. Such reactions run where doses overlap, and are only analogues of those on a surface. The reaction was listed by rule, so the same pair may react faster in another way, and its molecules may never have been made. Each is taken as a monomer, though some, such as BH3 and many of Al's, dimerise. Formulas show which atoms are joined, and no multiple bonds.", "method": {"program": "PySCF 2.15.1, in Gaussian basis sets with density fitting. Elements beyond Kr have scalar-relativistic core potentials, and lighter ones no relativity.", "search": "The learned potential OrbMol-v2 searched each molecule's shapes, conformers and spins. It sought the path from random guesses with the bonds half made, and by drawing the free molecules together, and followed each saddle down on both sides. Isomers of one complex are taken to interconvert freely.", "structures": "The lowest few forms of each molecule and the lowest path's saddles were relaxed in ωB97X-D3(BJ), in def2-TZVP with def2-SVP on C and H. So were that path's intermediates, and the reactants' complex and the deepest one where the potential binds them by over 34 kJ/mol, in one whole spin. That functional also gave the harmonic vibrations (by finite differences), the dipoles, the Mayer bond orders and the Hirshfeld charges, whose free atoms are spherical, spin-restricted Hartree–Fock ones.", "energies": "Single points on those structures in def2-TZVPD, with no counterpoise correction. ωB97M-V is the main method, and each molecule has the spin that is lowest in it. Open shells are unrestricted, and so is a singlet saddle, pair's complex or molecule with a partly filled d shell, where ωB97X-D3(BJ) finds that lower. Those states were tested for stability only in that functional, from which the others start. The d⁰ molecules of Cr, Ru and Os were tested too, unless a doubt says otherwise, but are taken as open shells only where all four functionals prefer that by 8 kJ/mol or more, since exact exchange favours it. Other singlet molecules are restricted and untested. r²SCAN has no exact exchange, and usually puts barriers too low. Spin–orbit coupling is left out, but for the levels of free O, OH and halogen atoms, which are from separate first-order PBE0 runs in our DFT code.", "CCSD(T)": "On restricted Hartree–Fock orbitals with a frozen core, in def2-TZVPP, plus MP2's change on going to def2-QZVPP. It isn't extrapolated to a complete basis. Transition metals' outer s and p shells, and the d shells of Ga to Br and In to I, are correlated in these valence bases with no counterpoise correction, which overbinds their saddles and complexes (by up to 26 kJ/mol, or 39%, in a few tests in MP2).", "thermal_terms": "Ideal gases at 1 bar, of rigid rotors with unscaled harmonic vibrations, each in one conformer. The entropy of modes under about 100 cm⁻¹ is damped by Grimme's formula. All the methods share these terms.", "rates": "Transition-state theory from the free reactants over each saddle, with Eckart's tunnelling. That is in series with their meeting, as hard spheres 5 Å across, and with the products' parting, by detailed balance with such a meeting (or for a single product, with its falling apart at kT/h). They're forward rates, in the limit of high pressure, with any complex in a steady state. An error of 10 kJ/mol changes one eightfold at 300 °C. The shared entropies' error can be tenfold too, and isn't in the spread."}, "known_errors": ["Against measurements on small molecules, ωB97M-V missed three of our five marks. Its reaction enthalpies are off by 7 kJ/mol on average (8%) in 27 cases with no transition metal, which passed, and by 20 (24%) in 14 with one, which missed. Its 16 rates of abstraction are off threefold on average, which passed. Its 12 other rates are off twentyfold, and their changes between like cases by 106%, which missed. The worst are its only two of transition metals: Ti(NMe2)4 with NH3 is ten million times too slow, for no known reason, and Fe(CO)4 with H2, which changes spin, 20,000 times too fast. Its 20 activation energies are off by 7 kJ/mol (42%), which missed. In that order CCSD(T), which lacks that Ti case, is off by 6%, 16%, elevenfold, eightfold and 21%. Four more cases have no calculated rate. Nearly all the rates are of silanes and germanes, and none is of Mo, W, Ru, Rh or Ir, nor of an exchange between centres, a silylation, an addition to an oxo or a transfer of O.", "In 47 random cases with a rate, most of them small, a separate search from other random starts gave one over ten times higher in 1 (2%), by 300,000 times, and over ten times lower in 2.", "DFT refines only the potential's lowest saddle for a stage, unless that fails. "], "molecules": {"Ru(CO)4": {"spin": "singlet", "charges_e": ["Ru +0.13"], "dipole_D": 1.3, "symmetry_number": 2}, "CH3OH": {"spin": "singlet", "reacting_bonds": ["O–H 0.96 Å, order 0.98"], "charges_e": ["O -0.26"], "dipole_D": 1.78, "symmetry_number": 1}, "RuH(CH3O)(CO)4": {"spin": "singlet", "reacting_bonds": ["Ru–O 2.05 Å, order 0.72", "Ru–H 1.62 Å, order 0.84"], "charges_e": ["Ru +0.29"], "dipole_D": 2.24, "symmetry_number": 1}}, "the_parted_bond_in_the_product": "O–H 2.63 Å, order 0.00", "reaction_enthalpy_at_298_K_kJ_mol": {"ωB97M-V": -48.0, "PW6B95-D3(BJ)": -19.3, "PBE0-D3(BJ)": -21.1, "r²SCAN-D4": -38.1, "CCSD(T)": -39.4, "range": "28.7 kJ/mol, 86% of their mean size", "signs": "agree"}, "of_which_zero_point_kJ_mol": -1.6, "reaction_entropy_at_298_K_J_mol_K": -167.7, "ωB97M-V_reaction_free_energy_at_1_bar_kJ_mol": {"100 °C": 15.2, "200 °C": 32.6, "300 °C": 49.9, "400 °C": 67.1}, "paths": [{"whole_spin": "singlet", "tries": 216, "path": "The lowest found. A lower one may exist.", "stages": [{"saddle_between": "the reactants' complex and the product, by descents on the potential, whose saddle is like this one", "imaginary_mode_cm-1": "1396i", "enthalpy_over_the_free_reactants_at_298_K_kJ_mol": {"ωB97M-V": 61.5, "PW6B95-D3(BJ)": 81.2, "PBE0-D3(BJ)": 72.9, "r²SCAN-D4": 51.1, "CCSD(T)": 64.0, "range": "30.1 kJ/mol, 46% of their mean size", "signs": "agree"}, "of_which_zero_point_kJ_mol": -6.9, "entropy_at_298_K_J_mol_K": -166.4, "parting": ["O–H 1.41 Å, order 0.27"], "forming": ["Ru–O 2.13 Å, order 0.44", "Ru–H 1.67 Å, order 0.60"], "charge_on_the_first_reactants_atoms_e": 0.2, "structure_Å": "Ru 0.00 0.00 0.00; C 1.26 0.70 1.33; O 2.00 1.08 2.10; C 1.05 0.74 -1.39; O 1.70 1.18 -2.22; C -0.72 -1.26 -1.30; O -1.09 -1.98 -2.11; C -1.44 1.40 0.04; O -2.28 2.17 0.09; C -1.75 -2.02 1.44; H -2.64 -1.42 1.16; H -1.60 -2.78 0.64; H -1.97 -2.56 2.38; O -0.62 -1.22 1.63; H 0.46 -1.42 0.74"}], "lowest_complexes_found": [{"what": "the reactants' complex", "enthalpy_over_the_free_reactants_at_298_K_kJ_mol": {"ωB97M-V": -37.5, "PW6B95-D3(BJ)": -25.5, "PBE0-D3(BJ)": -32.9, "r²SCAN-D4": -40.3, "range": "14.8 kJ/mol, 43% of their mean size", "signs": "agree"}, "entropy_at_298_K_J_mol_K": -145.1, "parting": ["O–H 0.96 Å, order 0.96"], "forming": ["Ru–O 2.38 Å, order 0.21", "Ru–H 2.86 Å, order 0.00"], "charge_on_the_first_reactants_atoms_e": -0.15}]}], "rates": {"°C": [100, 200, 300, 400], "log10_rate_constant_cm3_per_molecule_and_s": {"ωB97M-V": [-23.1, -21.4, -20.2, -19.3], "PW6B95-D3(BJ)": [-25.8, -23.6, -22.0, -20.8], "PBE0-D3(BJ)": [-24.7, -22.6, -21.2, -20.2], "r²SCAN-D4": [-21.7, -20.2, -19.2, -18.5], "CCSD(T)": [-23.4, -21.7, -20.4, -19.5], "range": [4.1, 3.4, 2.8, 2.3]}, "ωB97M-V_log10_chance_per_collision": [-13.7, -12.1, -10.9, -10.0], "ωB97M-V_limited_at_300_°C_by": "a saddle", "ωB97M-V_tunnelling_factor_at_the_highest_saddle": [4.4, 2.3, 1.8, 1.5]}, "doubts": ["A single product has to lose its energy in collisions, so at a reactor's low pressure the rate can be far lower, or the product may fall apart in another way."], "run_times": ["search over shapes, conformers and spins, with the learned potential OrbMol-v2, 3 runs (6 to 15 atoms): 12 to 64 s each on 4 vCPUs (AMD EPYC, Intel Xeon).", "ωB97X-D3(BJ) relaxations and vibrations, and single points in four functionals, in PySCF, 2 runs (9 to 15 atoms): 677 to 2,262 s each on 8 vCPUs (AMD EPYC, Intel Xeon).", "ωB97X-D3(BJ) relaxations and vibrations, and single points in four functionals, in PySCF (6 atoms): 31 s on 4 vCPUs (AMD EPYC).", "search for a reaction's path, with the learned potential OrbMol-v2, 3 runs (15 atoms): 360 to 528 s each on 16 vCPUs (AMD EPYC).", "ωB97X-D3(BJ) saddle search and vibrations, and single points in four functionals, in PySCF (15 atoms): 1,452 s on 8 vCPUs (AMD EPYC).", "ωB97X-D3(BJ) relaxation of a complex, its vibrations, and single points in four functionals, in PySCF (15 atoms): 2,244 s on 8 vCPUs (Intel Xeon).", "CCSD(T) in a triple-zeta basis, and MP2 in that and a quadruple-zeta one, in PySCF, 2 runs (15 atoms): 6,372 to 7,632 s each on 32 vCPUs (Intel Xeon).", "CCSD(T) in a triple-zeta basis, and MP2 in that and a quadruple-zeta one, in PySCF (9 atoms): 1,792 s on 16 vCPUs (AMD EPYC).", "CCSD(T) in a triple-zeta basis, and MP2 in that and a quadruple-zeta one, in PySCF (6 atoms): 21 s on 4 vCPUs (AMD EPYC)."]}